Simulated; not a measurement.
{"title": "Ordered monolayers of R–NH₂ (R = 1H,1H,2H,2H-perfluorodecyl) on bare MgO(100)", "method": "Plane-wave PAW DFT in VASP 6.6.1, at 0 K with no vibrations. rev-vdW-DF2 relaxed the structures, and r²SCAN+rVV10, optB88-vdW and BEEF-vdW are single points on those. The three vdW-DFs use VASP's recommended PAW datasets at 500 eV, and r²SCAN+rVV10 harder ones at 600 eV. The single points have real-space projectors, a dipole correction and on a metal a finer mesh of k-points than the relaxations. Smearing is Gaussian, of 0.15 eV on a metal and otherwise 0.03, and energies are extrapolated to none. At each density, rigid molecules with extended chains were packed from random starts, the learned potential PET-MAD-S with D3 relaxed and varied the best of those, and DFT relaxed the lowest few. The free molecule is the lowest of up to four conformers, with its chain extended. A second search on the potential began from the lowest arrangements of the heads and their protons that it had found with ethyl tails.", "known_errors": "This kind of calculation missed our marks against measured monolayers, each of which was compared at its measured density, or else at the one with the lowest energy per molecule. For 33 layers the change of work function was off by 0.5 to 0.6 eV (69 to 87%, by the functional), mostly too negative, which is about as poor as guessing one value. Only 8 of those were measured from a clean face, and there rev-vdW-DF2 was off by 0.4 eV (56%). The tilts of 22 were off by 23° (109%), mostly too large. The thicknesses of 13 were off by 18%, and the densities of 18 by 19%, both mostly too small. The energies are unchecked. A second, harder search of 55 random layers found a packing over 0.1 eV lower for 3 of them, by up to 0.3 eV (16%). It moved their changes of work function, which depend strongly on the packing, by about 0.14 eV (12%) on average, and by up to 1.6 eV. Finer k-points moved 16 layers' energies by at most 0.02 eV (0.3% on average). The layer is a perfect crystal with at most three molecules in its cell, on a flat face. So small a cell can space the heads unevenly, which overstates a layer's crowding. A real layer has disordered chains, domains and pinholes, and may rebuild the face, as thiolates do on Cu, Ag and Au by binding adatoms. The search started from the stated form of the head, with acidic protons free to move, so another form may be lower. No barrier to forming the layer, or to its falling apart, was calculated. The energies leave out the entropy that a gas loses on binding, and any solvent, so they don't by themselves say which density forms. ", "face": {"name": "bare MgO(100)", "made": "The slab was cut from the bulk crystal, with 3 planes, of which the lowest is held. Its back is bare and relaxed. It keeps the lattice constants of r²SCAN+rVV10, and was relaxed again in each layer's own cell."}, "molecule": {"formula": "C₁₀H₆F₁₇N", "smiles": "NCCC(F)(F)C(F)(F)C(F)(F)C(F)(F)C(F)(F)C(F)(F)C(F)(F)C(F)(F)F", "R": "1H,1H,2H,2H-perfluorodecyl"}, "equation": "R–NH₂ → RNH₂*", "notation": "* marks what is on the face, and a negative energy is downhill from the clean face and the gas. A tilt is from the face's normal, and the thickness runs from the clean face's highest atom to each molecule's highest, both other than H, and is averaged over the cell's molecules. The change of work function is that of the vacuum level over the face, against that under the slab. It leaves out band bending.", "layers": [{"molecules_per_nm²": 3.79, "area_per_molecule_Å²": 26.4, "molecules_in_the_cell": 2, "k_points": "3×2", "energy_of_the_equation_per_molecule_eV": {"rev-vdW-DF2": -1.28, "r²SCAN+rVV10": -1.53, "optB88-vdW": -1.86, "BEEF-vdW": -1.39}, "energy_per_area_in_rev-vdW-DF2_eV_per_nm²": -4.8, "change_of_work_function_eV": {"rev-vdW-DF2": -0.4, "r²SCAN+rVV10": -0.41, "optB88-vdW": -0.41, "BEEF-vdW": -0.38}, "tilt_of_each_tail_degrees": [25, 23], "thickness_Å": 14.8, "gauche_bonds_within_the_cell's_tails": 0, "each_molecule's_bonds_to_the_face_Å": ["N–Mg 2.32", "N–Mg 2.29"], "packings_relaxed_with_the_potential": 238, "DFT's_other_packings_above_it_eV_per_molecule": [0.02, 0.07]}, {"molecules_per_nm²": 3.25, "area_per_molecule_Å²": 30.8, "molecules_in_the_cell": 2, "k_points": "2×3", "energy_of_the_equation_per_molecule_eV": {"rev-vdW-DF2": -1.29, "r²SCAN+rVV10": -1.51, "optB88-vdW": -1.8, "BEEF-vdW": -1.34}, "energy_per_area_in_rev-vdW-DF2_eV_per_nm²": -4.2, "change_of_work_function_eV": {"rev-vdW-DF2": -0.8, "r²SCAN+rVV10": -0.8, "optB88-vdW": -0.82, "BEEF-vdW": -0.78}, "tilt_of_each_tail_degrees": [26, 33], "thickness_Å": 13.9, "gauche_bonds_within_the_cell's_tails": 1, "each_molecule's_bonds_to_the_face_Å": ["N–Mg 2.34", "N–Mg 2.26"], "packings_relaxed_with_the_potential": 239, "DFT's_other_packings_above_it_eV_per_molecule": [0.01, 0.03, 0.05]}, {"molecules_per_nm²": 2.84, "area_per_molecule_Å²": 35.2, "molecules_in_the_cell": 1, "k_points": "3×3", "energy_of_the_equation_per_molecule_eV": {"rev-vdW-DF2": -1.41, "r²SCAN+rVV10": -1.64, "optB88-vdW": -1.95, "BEEF-vdW": -1.38}, "energy_per_area_in_rev-vdW-DF2_eV_per_nm²": -4.0, "change_of_work_function_eV": {"rev-vdW-DF2": -0.52, "r²SCAN+rVV10": -0.51, "optB88-vdW": -0.53, "BEEF-vdW": -0.5}, "tilt_of_each_tail_degrees": [43], "thickness_Å": 12.1, "gauche_bonds_within_the_cell's_tails": 1, "each_molecule's_bonds_to_the_face_Å": ["N–Mg 2.27"], "packings_relaxed_with_the_potential": 230, "DFT's_other_packings_above_it_eV_per_molecule": [0.06, 0.09]}], "between_the_densities": {"molecules_per_nm²_with_the_lowest_energy_per_molecule": {"rev-vdW-DF2": 2.84, "r²SCAN+rVV10": 2.84, "optB88-vdW": 2.84, "BEEF-vdW": 3.79}, "one_density_is_within_0.05_eV_of_the_lowest_in_every_method": true, "energy_of_each_added_molecule_eV": {"from 2.84 to 3.25 per nm²": {"rev-vdW-DF2": -0.4, "r²SCAN+rVV10": -0.6, "optB88-vdW": -0.7, "BEEF-vdW": -1.0}, "from 3.25 to 3.79 per nm²": {"rev-vdW-DF2": -1.2, "r²SCAN+rVV10": -1.6, "optB88-vdW": -2.2, "BEEF-vdW": -1.7}}, "note": "An added molecule's energy is a small difference between two layers, which magnifies their errors several times."}, "structure_of_one_layer": {"molecules_per_nm²": 3.25, "cell_Å": [[-8.899, 2.966, 0.0], [-2.966, -5.933, 0.0], [0.0, 0.0, 36.0]], "atoms_Å": ["Mg -2.98 -2.97 1.04 held", "O -7.43 -1.49 1.00 held", "Mg -7.43 -1.50 3.14", "O -2.98 -2.97 3.14", "Mg -2.99 -2.98 5.23", "O -7.45 -1.48 5.28", "Mg -2.98 -0.01 1.04 held", "O -7.43 1.48 1.00 held", "Mg -7.44 1.48 3.15", "O -2.99 -0.01 3.14", "Mg -2.99 -0.00 5.21", "O -7.43 1.46 5.32", "Mg -8.92 -0.01 1.04 held", "O -4.47 -1.49 1.00 held", "Mg -4.47 -1.50 3.14", "O -8.92 -0.01 3.13", "Mg -8.92 -0.02 5.20", "O -4.45 -1.47 5.29", "Mg -0.02 -0.01 1.04 held", "O -4.47 1.48 1.00 held", "Mg -4.46 1.48 3.14", "O -0.02 -0.01 3.16", "Mg -0.02 0.02 5.38", "O -4.48 1.47 5.30", "Mg -5.95 -0.01 1.04 held", "O -1.50 -1.49 1.00 held", "Mg -1.49 -1.48 3.15", "O -5.95 -0.00 3.14", "Mg -5.95 -0.01 5.22", "O -1.51 -1.51 5.29", "Mg -8.92 -2.97 1.04 held", "O -4.47 -4.46 1.00 held", "Mg -4.47 -4.45 3.16", "O -8.92 -2.98 3.14", "Mg -8.92 -2.97 5.21", "O -4.47 -4.46 5.29", "Mg -5.95 -2.97 1.04 held", "O -10.40 -1.49 1.00 held", "Mg -10.41 -1.50 3.14", "O -5.95 -2.97 3.16", "Mg -5.95 -2.96 5.37", "O -10.38 -1.48 5.29", "N -2.85 -6.26 7.69", "C -4.12 -6.65 8.31", "C -4.03 -7.66 9.48", "C -5.33 -8.40 9.64", "F -5.63 -9.08 8.45", "F -6.39 -7.54 9.85", "C -5.41 -9.52 10.72", "F -6.67 -10.09 10.64", "F -4.49 -10.48 10.38", "C -5.17 -9.11 12.21", "F -3.82 -8.93 12.39", "F -5.79 -7.92 12.46", "C -5.70 -10.18 13.23", "F -7.06 -10.06 13.30", "F -5.39 -11.42 12.75", "C -5.13 -10.05 14.68", "F -5.18 -8.74 15.06", "F -3.83 -10.46 14.68", "C -5.93 -10.92 15.73", "F -6.25 -12.12 15.16", "F -7.09 -10.26 16.04", "C -5.14 -11.19 17.05", "F -4.17 -12.11 16.79", "F -4.55 -10.03 17.46", "C -6.00 -11.74 18.23", "F -6.78 -12.77 17.81", "F -5.18 -12.19 19.20", "F -6.79 -10.78 18.74", "H -2.26 -7.06 7.44", "H -2.30 -5.63 8.27", "H -4.72 -7.10 7.50", "H -4.63 -5.74 8.65", "H -3.25 -8.41 9.27", "H -3.77 -7.16 10.44", "N -5.98 -3.06 7.62", "C -6.87 -2.16 8.36", "C -6.94 -2.34 9.88", "C -7.53 -3.66 10.32", "F -6.73 -4.72 9.94", "F -8.78 -3.88 9.74", "C -7.71 -3.74 11.86", "F -6.45 -3.65 12.41", "F -8.43 -2.65 12.26", "C -8.40 -5.01 12.46", "F -9.75 -4.91 12.25", "F -7.95 -6.13 11.82", "C -8.13 -5.17 14.00", "F -6.87 -5.67 14.17", "F -8.20 -3.94 14.58", "C -9.13 -6.12 14.74", "F -9.26 -7.26 14.01", "F -10.34 -5.50 14.83", "C -8.65 -6.51 16.20", "F -8.11 -5.41 16.81", "F -7.68 -7.46 16.09", "C -9.81 -7.06 17.09", "F -10.60 -6.01 17.49", "F -10.55 -7.93 16.36", "C -9.34 -7.81 18.38", "F -8.43 -7.08 19.06", "F -10.42 -8.02 19.17", "F -8.81 -9.01 18.06", "H -6.26 -4.03 7.73", "H -5.01 -2.98 7.95", "H -7.87 -2.24 7.92", "H -6.54 -1.12 8.16", "H -5.93 -2.27 10.33", "H -7.55 -1.54 10.32"]}, "run_times": ["rev-vdW-DF2 relaxation of a molecule in VASP, with the learned potential PET-MAD-S choosing the steps, 2 runs (34 atoms): 573 to 950 s each on 32 vCPUs (AMD EPYC, Intel Xeon).", "single points of a molecule in VASP, in rev-vdW-DF2, optB88-vdW, BEEF-vdW (34 atoms): 1,063 s on 32 vCPUs (AMD EPYC).", "single points of a molecule in VASP, in r²SCAN+rVV10 (34 atoms): 461 s on 32 vCPUs (AMD EPYC).", "search over packings with the learned potential PET-MAD-S and D3, 12 runs (56 to 110 atoms): 231 to 753 s each on 32 vCPUs (AMD EPYC, Intel Xeon).", "rev-vdW-DF2 relaxation in VASP, with the learned potential PET-MAD-S choosing the steps, 10 runs (58 to 110 atoms): 247 to 1,447 s each on 32 vCPUs (AMD EPYC, Intel Xeon).", "rev-vdW-DF2 relaxation in VASP, with the learned potential PET-MAD-S choosing the steps, 8 runs (24 to 42 atoms): 169 to 384 s each on 16 vCPUs (AMD EPYC, Intel Xeon).", "single points in VASP, in rev-vdW-DF2, optB88-vdW, BEEF-vdW, 3 runs (58 to 110 atoms): 432 to 546 s each on 32 vCPUs (AMD EPYC, Intel Xeon).", "single points in VASP, in r²SCAN+rVV10, 6 runs (24 to 110 atoms): 157 to 634 s each on 32 vCPUs (AMD EPYC).", "single points in VASP, in rev-vdW-DF2, with spin, 3 runs (58 to 110 atoms): 253 to 456 s each on 32 vCPUs (AMD EPYC).", "single points in VASP, in rev-vdW-DF2, optB88-vdW, BEEF-vdW, 3 runs (24 to 42 atoms): 522 to 1,028 s each on 16 vCPUs (AMD EPYC, Intel Xeon).", "search over packings with the learned potential PET-MAD-S and D3, 6 runs (34 to 58 atoms): 104 to 406 s each on 16 vCPUs (AMD EPYC, Intel Xeon)."]}